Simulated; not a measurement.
{"series": "The ideal strength of zinc-blende GaSb in tension along [1 0 0], by pressure", "what_changes": "the hydrostatic pressure", "about": "These values are gathered from the members' own records, and the series may have further members that aren't given here. A pair of members is compared in the methods that have both. The methods disagree on it if two put it in opposite orders, each by more than any stated margin, and it's otherwise too close to tell if one is within that margin. Signs are counted likewise. A percentage is null where the mean size is within the margin. Agreement between methods doesn't show that they're right.", "quantities": [{"quantity": "the peak stress, in GPa", "methods_and_checks": [{"for": ["-2 GPa", "4 GPa", "8 GPa"], "about": "The ideal strength is the first peak of the true stress against the engineering strain, along a path that keeps the cell's periodicity and the symmetry that the load leaves. It is an upper bound for a crystal with no defects, and real ones usually fail far below it. Each functional followed its own path in VASP 6.6.1 (a patched build), but any value of HSE06's is an estimate from a single point. Values of this sort haven't been checked against measurements."}, {"for": ["0 GPa"], "about": "The ideal strength is the first peak of the true stress against the engineering strain, along a path that keeps the cell's periodicity and the symmetry that the load leaves. It is an upper bound for a crystal with no defects, and real ones usually fail far below it. Each functional followed its own path in VASP 6.6.1 (a patched build), but any value of HSE06's is an estimate from a single point. On the cases calculated so far, the main method missed its check against published measurements, most of them taken from abstracts or at second hand: the limit in tension should be at least the strength of the best whiskers, nanowires and sheets, and was 2.4 times that at the median of 31 axes. But it was over 10% below in 5, mostly fcc metals along [1 1 0], whose measurements are themselves doubtful. Over all, the order was right in 84% of the pairs whose measurements differ by over 30%."}], "members": [{"member": "-2 GPa", "note": "HSE06's estimate is rough, since on its coarser k-mesh the same estimate of r²SCAN's own stress is 10% off.", "r2SCAN": 12.0, "PBEsol": 10.6, "RPBE": 8.38, "HSE06": 12.2}, {"member": "0 GPa", "note": "HSE06's estimate is rough, since on its coarser k-mesh the same estimate of r²SCAN's own stress is 12% off.", "r2SCAN": 13.6, "PBEsol": 11.7, "RPBE": 10.1, "HSE06": 14.6}, {"member": "4 GPa", "note": "HSE06's estimate is rough, since on its coarser k-mesh the same estimate of r²SCAN's own stress is 13% off.", "r2SCAN": 15.8, "PBEsol": 13.0, "RPBE": 12.0, "HSE06": 17.3}, {"member": "8 GPa", "note": "In r²SCAN the path becomes unstable at about 19.8% strain and 15.4 GPa, which is 91% of its highest stress, by a long elastic wave that runs along about (0.7, -0.7, 0) in x, y and z and moves the atoms along (0.7, 0.7, 0). Beyond that the crystal would leave this path. It may fail there, or turn into a less symmetric form that carries more, which wasn't followed. HSE06's estimate is rough, since on its coarser k-mesh the same estimate of r²SCAN's own stress is 13% off.", "r2SCAN": 17.0, "PBEsol": 13.8, "RPBE": 13.1, "HSE06": 17.1}], "agreement": {"margin": 0.2, "all methods": {"on_each_member's_sign": {"agree": 4, "disagree": 0}, "on_each_pair's_order": {"agree": 5, "disagree": 0, "too_close_to_tell": 1}}, "PBEsol against r2SCAN": {"on_each_member's_sign": {"agree": 4, "disagree": 0}, "on_each_pair's_order": {"agree": 6, "disagree": 0}, "mean_difference": -2.33, "mean_absolute_difference_as_percent_of_the_mean_size": 15.9, "mean_absolute_difference_in_changes_between_members_as_percent_of_their_mean_size": 36.6}, "RPBE against r2SCAN": {"on_each_member's_sign": {"agree": 4, "disagree": 0}, "on_each_pair's_order": {"agree": 6, "disagree": 0}, "mean_difference": -3.71, "mean_absolute_difference_as_percent_of_the_mean_size": 25.4, "mean_absolute_difference_in_changes_between_members_as_percent_of_their_mean_size": 8.0}, "HSE06 against r2SCAN": {"on_each_member's_sign": {"agree": 4, "disagree": 0}, "on_each_pair's_order": {"agree": 5, "disagree": 0, "too_close_to_tell": 1}, "mean_difference": 0.7, "mean_absolute_difference_as_percent_of_the_mean_size": 4.8, "mean_absolute_difference_in_changes_between_members_as_percent_of_their_mean_size": 29.1}}}, {"quantity": "the strain at the peak, in per cent", "methods_and_checks": [{"for": ["-2 GPa", "4 GPa", "8 GPa"], "about": "The ideal strength is the first peak of the true stress against the engineering strain, along a path that keeps the cell's periodicity and the symmetry that the load leaves. It is an upper bound for a crystal with no defects, and real ones usually fail far below it. Each functional followed its own path in VASP 6.6.1 (a patched build), but any value of HSE06's is an estimate from a single point. Values of this sort haven't been checked against measurements."}, {"for": ["0 GPa"], "about": "The ideal strength is the first peak of the true stress against the engineering strain, along a path that keeps the cell's periodicity and the symmetry that the load leaves. It is an upper bound for a crystal with no defects, and real ones usually fail far below it. Each functional followed its own path in VASP 6.6.1 (a patched build), but any value of HSE06's is an estimate from a single point. On the cases calculated so far, the main method missed its check against published measurements, most of them taken from abstracts or at second hand: the limit in tension should be at least the strength of the best whiskers, nanowires and sheets, and was 2.4 times that at the median of 31 axes. But it was over 10% below in 5, mostly fcc metals along [1 1 0], whose measurements are themselves doubtful. Over all, the order was right in 84% of the pairs whose measurements differ by over 30%."}], "members": [{"member": "-2 GPa", "note": "HSE06's estimate is rough, since on its coarser k-mesh the same estimate of r²SCAN's own stress is 10% off.", "r2SCAN": 30.0, "PBEsol": 27.5, "RPBE": 30.0}, {"member": "0 GPa", "note": "HSE06's estimate is rough, since on its coarser k-mesh the same estimate of r²SCAN's own stress is 12% off.", "r2SCAN": 27.5, "PBEsol": 25.0, "RPBE": 27.5}, {"member": "4 GPa", "note": "HSE06's estimate is rough, since on its coarser k-mesh the same estimate of r²SCAN's own stress is 13% off.", "r2SCAN": 26.5, "PBEsol": 23.8, "RPBE": 25.0}, {"member": "8 GPa", "note": "In r²SCAN the path becomes unstable at about 19.8% strain and 15.4 GPa, which is 91% of its highest stress, by a long elastic wave that runs along about (0.7, -0.7, 0) in x, y and z and moves the atoms along (0.7, 0.7, 0). Beyond that the crystal would leave this path. It may fail there, or turn into a less symmetric form that carries more, which wasn't followed. HSE06's estimate is rough, since on its coarser k-mesh the same estimate of r²SCAN's own stress is 13% off.", "r2SCAN": 25.0, "PBEsol": 22.5, "RPBE": 23.8}], "agreement": {"margin": 2.0, "all methods": {"on_each_member's_sign": {"agree": 4, "disagree": 0}, "on_each_pair's_order": {"agree": 4, "disagree": 0, "too_close_to_tell": 2}}, "PBEsol against r2SCAN": {"on_each_member's_sign": {"agree": 4, "disagree": 0}, "on_each_pair's_order": {"agree": 4, "disagree": 0, "too_close_to_tell": 2}, "mean_difference": -2.55, "mean_absolute_difference_as_percent_of_the_mean_size": 9.4, "mean_absolute_difference_in_changes_between_members_as_percent_of_their_mean_size": 3.7}, "RPBE against r2SCAN": {"on_each_member's_sign": {"agree": 4, "disagree": 0}, "on_each_pair's_order": {"agree": 4, "disagree": 0, "too_close_to_tell": 2}, "mean_difference": -0.675, "mean_absolute_difference_as_percent_of_the_mean_size": 2.5, "mean_absolute_difference_in_changes_between_members_as_percent_of_their_mean_size": 35.6}}}]}